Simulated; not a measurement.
{"material": "F-43m YNiBi(110) on I-42d ZnSnP₂(110)", "family": "junctions of semiconductors and insulators", "design": {"substrate": "ZnSnP2", "film": "YNiBi", "fit": 1}, "method": "One abrupt interface between two stoichiometric slabs in vacuum, at 0 K, with the film strained to the substrate. Indices are on the axes of each space group's standard setting. Each crystal was relaxed beforehand in r²SCAN+rVV10 in VASP. The learned potential PET-MAD ranked its faces and endings, and with D3 chose the arrangement, and but for magnetic metals and some other magnets set the film's thinning and inner displacements and each slab's far face, which DFT holds as they are. r²SCAN+rVV10 in our DFT code (PAW, 480 eV, dipole correction) relaxed up to 6 Å on each side of the interface, and the same atoms of each slab alone, for up to three pairs of endings. The values are those of the pair with the highest work of separation less the cost of its two cuts, which is the potential's less what the bare slabs gain in DFT. Band edges are those of the unstrained bulk crystals in HSE06, plus any spin–orbit shift from r²SCAN in VASP, lined up by the atoms' potentials in each slab's middle, and followed to the interface along any field there.", "check_against_measurements": {"summary": "The valence offsets were compared with published measurements on 103 pairs, whatever face was measured, and the conduction offsets on 40, many of them derived from measured gaps. They were 0.91 and 0.93 eV off (root mean square). Half of the valence offsets were within 0.38 eV, but 19 missed by over 1 eV, and the worst by 3.9 eV. Sorted afterwards, those with a face that is said to be made neutral by a partly filled plane, or with a warning of a field, did no better than predicting no change, and those with a gap of over 6 eV were about 1.2 eV off. The work and the dipole are unchecked. About a fifth of the library was added after this comparison: most of its magnets, ordered alloys and semimetals, every crystal of over 24 atoms, and those with Pr, Nd or a noble gas.", "properties": {"valence offset": {"bar": "missed, with a mean error in a change of 0.92 eV, against a bar of 0.35 and 1.76 for predicting no change", "least_change_taken_as_resolved": "0.95 eV"}, "conduction offset": {"bar": "missed, with a mean error in a change of 0.70 eV, against a bar of 0.35 and 1.42 for predicting no change", "least_change_taken_as_resolved": "0.95 eV"}}}, "known_limit": "Our DFT code often warns that a k-mesh, which is shifted off Γ, lacks the crystal's symmetry. For 107 bulk crystals with that warning, the HSE06 gaps were within 0.1 eV of VASP's. Its effect on the slabs is untested.", "warnings": ["Spin–orbit coupling may close or invert YNiBi's gap, which these edges don't allow for, so they may be out by a few tenths of an eV.", "Nothing tests how far the two crystals would react in time, or whether this interface could be grown. Other faces, endings or oxygen contents can give very different values."], "substrate": {"formula": "ZnSnP2", "space_group": "I-42d", "lattice_lengths_A": [5.631, 5.631, 11.285], "face": "(110)", "cells_in_the_ending": 1, "outer_planes_before_relaxing": "ZnSnP₂, ZnSnP₂ at 2.1 Å", "on_the_relaxed_bare_face": "each element's outermost atom lies at a depth of 0.0 Å for P, 0.6 Å for Sn and 0.7 Å for Zn", "hse06_gap_eV": 1.72, "r2scan_rvv10_gap_without_spin_orbit_coupling_eV": 1.29, "spin_orbit_coupling_included": true, "bare_ionisation_energy_eV": 5.61, "bare_electron_affinity_eV": 3.9}, "film": {"formula": "YNiBi", "space_group": "F-43m", "lattice_lengths_A": [6.427, 6.427, 6.427], "face": "(110)", "cells_in_the_ending": 1, "outer_planes_before_relaxing": "YNiBi, YNiBi at 2.3 Å", "on_the_relaxed_bare_face": "each element's outermost atom lies at a depth of 0.0 Å for Bi, 0.2 Å for Y and 0.4 Å for Ni", "note": "The lattice lengths are the unstrained crystal's, and the bare levels the strained film's.", "hse06_gap_eV": 0.22, "r2scan_rvv10_gap_without_spin_orbit_coupling_eV": 0.3, "spin_orbit_coupling_included": true, "bare_ionisation_energy_eV": 3.69, "bare_electron_affinity_eV": 3.47}, "fit": "3 cells of YNiBi(110) on 2 of ZnSnP₂(110), with [1-1-2] along [1-10], in 89.9 Å² and 186 atoms; the film is strained by +1.4% and +1.1% in the plane and −0.8% along its normal", "values": {"valence_offset_eV": 0.84, "conduction_offset_eV": -0.65, "work_of_separation_J_per_m2": 1.55, "shortest_distance_across_A": 2.29, "interface_dipole_eV": -1.09, "alignment": "straddling (type I), with the lower conduction edge in YNiBi and the higher valence edge in YNiBi"}, "standard_errors": {}, "definitions": {"valence_offset_eV": "The film's valence edge less the substrate's.", "conduction_offset_eV": "The film's conduction edge less the substrate's.", "work_of_separation_J_per_m2": "The energy to part the interface into two relaxed slabs, with the film still strained.", "shortest_distance_across_A": "The shortest distance between an atom of the substrate and one of the film.", "interface_dipole_eV": "How far joining raises the film's levels against the substrate's, from where a common vacuum level puts them."}, "search": ["the learned potential PET-MAD, with D3's dispersion, relaxed 32 placings, and has a work of separation of 1.51 J/m² for this one", "ZnSnP₂ ends, before relaxing and in one cell of its face, in ZnSnP₂, ZnSnP₂ at 2.1 Å", "YNiBi ends, before relaxing and in one cell of its face, in YNiBi, YNiBi at 2.3 Å"], "other_endings": [], "bonding": "shortest distance across 2.29 Å (Ni–P, the film's atom first); contacts within 1.17 times their covalent radii and 0.7 Å of both atoms' shortest: Ni–P 2.2 per nm² at 2.29–2.41 Å, Ni–Sn 2.2 per nm² at 2.49–2.53 Å, Y–P 4.5 per nm² at 2.71–3.01 Å, Bi–P 1.1 per nm² at 2.97 Å, Bi–Sn 1.1 per nm² at 3.12 Å, Y–Zn 2.2 per nm² at 3.13–3.14 Å, Y–Sn 1.1 per nm² at 3.14 Å", "structure": {"cell_A": [[4.591, 6.506, 0.0], [-9.221, 6.506, 0.0], [0.0, 0.0, 60.48]], "symbols": "P Zn Sn P P Zn Sn P P Zn Sn P P Zn Sn P P Zn Sn P P Zn Sn P P Zn Sn P P Zn Sn P P Zn Sn P P Zn Sn P P Zn Sn P P Zn Sn P P Zn Sn P P Zn Sn P P Zn Sn P P Zn Sn P P Zn Sn P P Zn Sn P P Zn Sn P P Zn Sn P P Zn Sn P P Zn Sn P P Zn Sn P P Zn Sn P Y Ni Bi Y Ni Bi Y Ni Bi Y Ni Bi Y Ni Bi Y Ni Bi Y Ni Bi Y Ni Bi Y Ni Bi Y Ni Bi Y Ni Bi Y Ni Bi Y Ni Bi Y Ni Bi Y Ni Bi Y Ni Bi Y Ni Bi Y Ni Bi Y Ni Bi Y Ni Bi Y Ni Bi Y Ni Bi Y Ni Bi Y Ni Bi Y Ni Bi Y Ni Bi Y Ni Bi Y Ni Bi Y Ni Bi Y Ni Bi", "substrate_atoms": 96, "positions_from_the_learned_potential_A": [[-3.33, 7.29, 7.85], [-0.83, 3.08, 8.44], [-5.51, 6.22, 8.41], [1.23, 3.89, 7.78], [-4.7, 10.49, 9.94], [2.24, 3.29, 9.88], [-9.19, 6.5, 10.0], [-6.86, 7.43, 10.11], [1.2, 4.12, 11.9], [-5.76, 6.5, 12.02], [-1.16, 3.24, 12.01], [-3.5, 7.24, 12.09], [-6.97, 7.25, 13.91], [0.0, 0.0, 13.99], [2.3, 3.25, 13.99], [-4.57, 10.64, 14.08], [-3.42, 7.39, 15.9], [-1.16, 3.25, 15.99], [-5.77, 6.51, 15.99], [1.09, 4.0, 16.07], [-4.68, 10.5, 17.89], [2.3, 3.25, 17.98], [0.0, 0.0, 17.98], [-6.87, 7.39, 18.06], [1.19, 4.14, 19.88], [-5.77, 6.51, 19.97], [-1.16, 3.25, 19.97], [-3.52, 7.25, 20.05], [-6.97, 7.25, 21.87], [0.0, 0.0, 21.96], [2.3, 3.25, 21.96], [-4.57, 10.64, 22.04], [-3.42, 7.39, 23.86], [-1.16, 3.25, 23.95], [-5.77, 6.51, 23.95], [1.09, 4.0, 24.04], [-4.68, 10.48, 25.82], [2.28, 3.25, 25.94], [4.56, 6.48, 25.92], [-6.9, 7.39, 26.06], [1.22, 4.19, 27.86], [-5.8, 6.56, 28.01], [-1.13, 3.24, 27.94], [-3.52, 7.23, 28.02], [-7.01, 7.35, 29.99], [-9.04, 6.43, 29.38], [-6.65, 9.87, 29.83], [-4.23, 10.63, 29.86], [-1.02, 0.79, 7.85], [-3.14, 9.59, 8.44], [1.4, 6.22, 8.41], [-1.08, 10.4, 7.78], [-2.38, 3.98, 9.94], [-0.07, 9.8, 9.88], [-2.28, 6.5, 10.0], [0.04, 7.43, 10.11], [-5.71, 4.12, 11.9], [1.15, 6.5, 12.02], [-3.48, 9.75, 12.01], [3.4, 7.24, 12.09], [-0.06, 7.25, 13.91], [-2.31, 6.51, 13.99], [-4.61, 3.25, 13.99], [-2.26, 4.14, 14.08], [-1.1, 0.88, 15.9], [-3.47, 9.76, 15.99], [1.14, 6.51, 15.99], [-1.22, 10.5, 16.07], [-2.36, 4.0, 17.89], [-4.61, 3.25, 17.98], [-2.31, 6.51, 17.98], [0.04, 7.39, 18.06], [-5.71, 4.14, 19.88], [1.14, 6.51, 19.97], [-3.47, 9.76, 19.97], [3.39, 7.25, 20.05], [-0.06, 7.25, 21.87], [-2.31, 6.51, 21.96], [-4.61, 3.25, 21.96], [-2.26, 4.14, 22.04], [-1.1, 0.88, 23.86], [-3.47, 9.76, 23.95], [1.14, 6.51, 23.95], [-1.22, 10.5, 24.04], [-2.31, 3.99, 25.85], [-4.54, 3.24, 25.89], [-2.33, 6.49, 25.93], [0.01, 7.38, 26.06], [-5.59, 4.2, 27.74], [0.93, 6.54, 28.11], [-3.3, 9.73, 27.78], [3.23, 7.26, 27.93], [-0.09, 7.13, 30.21], [-2.35, 6.4, 29.88], [-4.83, 3.44, 30.02], [-2.25, 4.02, 30.05], [-3.63, 4.94, 52.53], [-2.83, 7.67, 52.37], [-0.63, 6.0, 52.7], [-1.35, 8.19, 50.33], [-5.2, 4.39, 50.34], [-4.45, 7.09, 50.31], [-3.65, 4.93, 48.05], [-2.9, 7.64, 48.05], [-0.6, 6.01, 48.05], [-1.36, 8.18, 45.8], [-5.2, 4.38, 45.8], [-4.44, 7.1, 45.8], [-3.65, 4.93, 43.54], [-2.9, 7.64, 43.54], [-0.6, 6.01, 43.54], [-1.36, 8.18, 41.29], [-5.2, 4.38, 41.29], [-4.44, 7.1, 41.29], [-3.65, 4.93, 39.03], [-2.9, 7.64, 39.04], [-0.6, 6.01, 39.03], [-1.35, 8.18, 36.8], [-5.22, 4.4, 36.83], [-4.45, 7.13, 36.8], [-3.67, 4.99, 34.61], [-2.94, 7.63, 34.57], [-0.6, 6.03, 34.52], [-1.51, 8.21, 32.31], [-5.16, 4.31, 32.39], [-4.41, 6.95, 32.2], [2.5, 7.1, 52.53], [-1.28, 3.33, 52.37], [0.91, 1.67, 52.7], [0.19, 3.85, 50.33], [0.94, 6.56, 50.34], [-2.9, 2.75, 50.31], [2.48, 7.1, 48.05], [-1.36, 3.3, 48.05], [0.94, 1.68, 48.05], [0.19, 3.85, 45.8], [0.94, 6.55, 45.8], [-2.89, 2.76, 45.8], [2.48, 7.1, 43.54], [-1.36, 3.3, 43.54], [0.94, 1.68, 43.54], [0.19, 3.85, 41.29], [0.94, 6.55, 41.29], [-2.89, 2.76, 41.29], [2.48, 7.1, 39.03], [-1.36, 3.3, 39.04], [0.94, 1.68, 39.03], [0.22, 3.82, 36.76], [0.93, 6.53, 36.82], [-2.87, 2.78, 36.79], [2.51, 7.07, 34.66], [-1.27, 3.34, 34.51], [0.93, 1.65, 34.33], [-0.05, 4.01, 32.02], [0.84, 6.67, 32.26], [-2.99, 2.69, 32.62], [-5.18, 9.27, 52.53], [-4.37, 12.0, 52.37], [-2.18, 10.34, 52.7], [-7.49, 6.02, 50.33], [-6.74, 8.73, 50.34], [3.23, 4.92, 50.31], [-5.2, 9.27, 48.05], [-4.44, 11.97, 48.05], [-2.14, 10.35, 48.05], [-7.49, 6.01, 45.8], [-6.74, 8.72, 45.8], [3.24, 4.93, 45.8], [-5.2, 9.27, 43.54], [-4.44, 11.97, 43.54], [-2.14, 10.35, 43.54], [-7.49, 6.01, 41.29], [-6.74, 8.72, 41.29], [3.24, 4.93, 41.29], [-5.2, 9.27, 39.03], [-4.44, 11.97, 39.04], [-2.14, 10.35, 39.03], [-7.51, 6.05, 36.75], [-6.73, 8.72, 36.72], [3.27, 4.89, 36.78], [-5.25, 9.21, 34.39], [-4.45, 11.94, 34.5], [-2.17, 10.34, 34.57], [-7.53, 5.63, 32.04], [-6.98, 8.67, 31.99], [3.01, 5.08, 32.35]], "relaxed_positions_A": [[-3.33, 7.29, 7.85], [-0.83, 3.08, 8.44], [-5.51, 6.22, 8.41], [1.23, 3.89, 7.78], [-4.7, 10.49, 9.94], [2.24, 3.29, 9.88], [-9.19, 6.5, 10.0], [-6.86, 7.43, 10.11], [1.2, 4.12, 11.9], [-5.76, 6.5, 12.02], [-1.16, 3.24, 12.01], [-3.5, 7.24, 12.09], [-6.97, 7.25, 13.91], [0.0, 0.0, 13.99], [2.3, 3.25, 13.99], [-4.57, 10.64, 14.08], [-3.42, 7.39, 15.9], [-1.16, 3.25, 15.99], [-5.77, 6.51, 15.99], [1.09, 4.0, 16.07], [-4.68, 10.5, 17.89], [2.3, 3.25, 17.98], [0.0, 0.0, 17.98], [-6.87, 7.39, 18.06], [1.19, 4.14, 19.88], [-5.77, 6.51, 19.97], [-1.16, 3.25, 19.97], [-3.52, 7.25, 20.05], [-6.97, 7.25, 21.87], [0.0, 0.0, 21.96], [2.3, 3.25, 21.96], [-4.57, 10.64, 22.04], [-3.42, 7.39, 23.86], [-1.16, 3.25, 23.95], [-5.77, 6.51, 23.95], [1.09, 4.0, 24.04], [-4.68, 10.47, 25.83], [2.28, 3.26, 25.95], [4.56, 6.48, 25.93], [-6.9, 7.4, 26.05], [1.23, 4.21, 27.88], [-5.82, 6.56, 28.01], [-1.11, 3.23, 27.98], [-3.53, 7.21, 28.0], [-7.05, 7.35, 29.97], [-9.1, 6.39, 29.43], [-6.63, 9.85, 29.82], [-4.21, 10.59, 29.89], [-1.02, 0.79, 7.85], [-3.14, 9.59, 8.44], [1.4, 6.22, 8.41], [-1.08, 10.4, 7.78], [-2.38, 3.98, 9.94], [-0.07, 9.8, 9.88], [-2.28, 6.5, 10.0], [0.04, 7.43, 10.11], [-5.71, 4.12, 11.9], [1.15, 6.5, 12.02], [-3.48, 9.75, 12.01], [3.4, 7.24, 12.09], [-0.06, 7.25, 13.91], [-2.31, 6.51, 13.99], [-4.61, 3.25, 13.99], [-2.26, 4.14, 14.08], [-1.1, 0.88, 15.9], [-3.47, 9.76, 15.99], [1.14, 6.51, 15.99], [-1.22, 10.5, 16.07], [-2.36, 4.0, 17.89], [-4.61, 3.25, 17.98], [-2.31, 6.51, 17.98], [0.04, 7.39, 18.06], [-5.71, 4.14, 19.88], [1.14, 6.51, 19.97], [-3.47, 9.76, 19.97], [3.39, 7.25, 20.05], [-0.06, 7.25, 21.87], [-2.31, 6.51, 21.96], [-4.61, 3.25, 21.96], [-2.26, 4.14, 22.04], [-1.1, 0.88, 23.86], [-3.47, 9.76, 23.95], [1.14, 6.51, 23.95], [-1.22, 10.5, 24.04], [-2.29, 3.96, 25.87], [-4.54, 3.24, 25.89], [-2.33, 6.47, 25.93], [0.01, 7.39, 26.05], [-5.58, 4.2, 27.75], [0.91, 6.56, 28.1], [-3.27, 9.72, 27.78], [3.21, 7.24, 27.95], [-0.09, 7.16, 30.2], [-2.34, 6.41, 29.86], [-4.83, 3.44, 30.04], [-2.25, 4.02, 30.08], [-3.63, 4.94, 52.51], [-2.83, 7.67, 52.36], [-0.63, 6.01, 52.68], [-1.35, 8.19, 50.32], [-5.2, 4.39, 50.33], [-4.45, 7.1, 50.3], [-3.65, 4.94, 48.04], [-2.9, 7.64, 48.04], [-0.6, 6.02, 48.03], [-1.36, 8.19, 45.78], [-5.2, 4.39, 45.78], [-4.44, 7.1, 45.78], [-3.65, 4.94, 43.53], [-2.9, 7.64, 43.53], [-0.6, 6.02, 43.53], [-1.36, 8.19, 41.27], [-5.2, 4.39, 41.27], [-4.44, 7.1, 41.27], [-3.65, 4.94, 39.02], [-2.9, 7.64, 39.02], [-0.6, 6.02, 39.02], [-1.36, 8.19, 36.79], [-5.21, 4.4, 36.81], [-4.46, 7.14, 36.79], [-3.65, 5.02, 34.61], [-2.94, 7.65, 34.57], [-0.58, 6.05, 34.53], [-1.53, 8.2, 32.3], [-5.15, 4.29, 32.4], [-4.42, 6.97, 32.19], [2.5, 7.11, 52.51], [-1.28, 3.34, 52.36], [0.91, 1.67, 52.68], [0.19, 3.86, 50.32], [0.94, 6.56, 50.33], [-2.9, 2.76, 50.3], [2.48, 7.1, 48.04], [-1.36, 3.31, 48.04], [0.94, 1.68, 48.03], [0.19, 3.85, 45.78], [0.94, 6.56, 45.78], [-2.89, 2.77, 45.78], [2.48, 7.1, 43.53], [-1.36, 3.31, 43.53], [0.94, 1.68, 43.53], [0.19, 3.85, 41.27], [0.94, 6.56, 41.27], [-2.89, 2.77, 41.27], [2.48, 7.1, 39.02], [-1.36, 3.31, 39.02], [0.94, 1.68, 39.02], [0.21, 3.83, 36.74], [0.94, 6.54, 36.8], [-2.89, 2.78, 36.78], [2.53, 7.08, 34.66], [-1.3, 3.35, 34.48], [0.94, 1.66, 34.31], [0.01, 4.03, 32.06], [0.82, 6.7, 32.25], [-3.01, 2.7, 32.64], [-5.18, 9.28, 52.51], [-4.37, 12.01, 52.36], [-2.18, 10.35, 52.68], [-7.49, 6.02, 50.32], [-6.74, 8.73, 50.33], [3.23, 4.93, 50.3], [-5.2, 9.27, 48.04], [-4.44, 11.98, 48.04], [-2.14, 10.36, 48.03], [-7.49, 6.02, 45.78], [-6.74, 8.73, 45.78], [3.24, 4.93, 45.78], [-5.2, 9.27, 43.53], [-4.44, 11.98, 43.53], [-2.14, 10.36, 43.53], [-7.49, 6.02, 41.27], [-6.74, 8.73, 41.27], [3.24, 4.93, 41.27], [-5.2, 9.27, 39.02], [-4.44, 11.98, 39.02], [-2.14, 10.36, 39.02], [-7.51, 6.05, 36.73], [-6.74, 8.73, 36.71], [3.27, 4.89, 36.77], [-5.23, 9.23, 34.39], [-4.44, 11.94, 34.5], [-2.16, 10.35, 34.56], [-7.51, 5.65, 32.03], [-6.88, 8.66, 31.99], [3.06, 5.15, 32.32]], "largest_force_eV_per_A": 0.022}, "run_times": ["structure search with the learned potential PET-MAD and D3 (186 atoms): 255 s on 16 vCPUs (Intel Xeon).", "r²SCAN+rVV10 potentials and edges of a bulk crystal in our DFT code, 2 runs (3 to 8 atoms): 7 to 10 s each on 16 vCPUs (AMD EPYC).", "HSE06 band edges of a bulk crystal in our DFT code, 2 runs (3 to 8 atoms): 9 to 12 s each on 16 vCPUs (AMD EPYC).", "r²SCAN+rVV10 relaxation of a slab in our DFT code, 3 runs (90 to 186 atoms): 88 to 906 s each on 16 vCPUs (AMD EPYC, Intel Xeon).", "r²SCAN+rVV10 single point of a slab in our DFT code, 3 runs (90 to 186 atoms): 42 to 661 s each on 16 vCPUs (AMD EPYC)."]}